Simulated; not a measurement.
{"solid": "WOF3", "about": "A crystal that was tested as a rival to conductors in their atomic layer deposition. It may be unstable, or no solid at these temperatures. It was relaxed from a database's structure, with no shaking. This structure is hypothetical. No other forms were searched, so this needn't be the lowest or the usual one.", "method": "Plane-wave PAW DFT, with no Hubbard U or spin–orbit coupling. rev-vdW-DF2 made the structures, and the other functionals are single points on those. Each energy had a search for lower electronic states, and is extrapolated to no smearing. optB88-vdW is close kin to rev-vdW-DF2, so their agreement shows little, and RPBE has no dispersion, which leaves layered and molecular crystals strained or unbound. Every functional's thermal terms come from rev-vdW-DF2's harmonic phonons (by phonopy), at a fixed volume, with no electronic, magnetic or configurational entropy. Melting, sublimation and other changes of phase are ignored.", "lab_check": "This sort of solid hasn't been checked against measurements here.", "formation_in_eV_an_atom": {"from": "solid W and O₂ as an ideal gas at 1 bar and F₂ as an ideal gas at 1 bar", "static_energy": {"rev-vdW-DF2": -2.524, "r²SCAN+rVV10": -2.661, "optB88-vdW": -2.623, "RPBE": -2.303}, "agreement_on_that": "The methods agree on the sign, and range over 0.36 eV an atom, or 14% of their mean.", "enthalpy_at_298_K": {"rev-vdW-DF2": -2.509, "r²SCAN+rVV10": -2.645, "optB88-vdW": -2.607, "RPBE": -2.288}, "free_energy_at_200_°C": {"rev-vdW-DF2": -2.192, "r²SCAN+rVV10": -2.328, "optB88-vdW": -2.29, "RPBE": -1.971}, "free_energy_at_300_°C": {"rev-vdW-DF2": -2.127, "r²SCAN+rVV10": -2.263, "optB88-vdW": -2.225, "RPBE": -1.906}, "free_energy_at_400_°C": {"rev-vdW-DF2": -2.062, "r²SCAN+rVV10": -2.199, "optB88-vdW": -2.161, "RPBE": -1.842}}, "in_rev-vdW-DF2": {"space_group": "P2_12_12_1 (19)", "volume_in_Å³_an_atom": 12.89, "shortest_distances_in_Å": {"F–F": 2.595, "F–O": 2.697, "F–W": 1.863, "O–O": 2.784, "O–W": 1.841}, "structure": {"cell": {"a_Å": 5.018, "b_Å": 5.562, "c_Å": 9.238, "alpha": 90.0, "beta": 90.0, "gamma": 90.0}, "fractional_positions": "W 0.6487 0.8865 0.3572; W 0.8513 0.1135 0.8572; W 0.3513 0.3865 0.1428; W 0.1487 0.6135 0.6428; O 0.0112 0.8785 0.7470; O 0.4888 0.1215 0.2470; O 0.9888 0.3785 0.7530; O 0.5112 0.6215 0.2530; F 0.3364 0.8513 0.4987; F 0.7195 0.8877 0.9921; F 0.5274 0.1146 0.7586; F 0.9726 0.8854 0.2586; F 0.7805 0.1123 0.4921; F 0.1636 0.1487 0.9987; F 0.6636 0.3513 0.0013; F 0.2805 0.3877 0.5079; F 0.4726 0.6146 0.7414; F 0.0274 0.3854 0.2414; F 0.2195 0.6123 0.0079; F 0.8364 0.6487 0.5013"}, "phonons": {"atoms_in_the_supercell": 80, "highest_in_cm⁻¹_with_no_LO–TO_splitting": 771, "zero_point_energy_in_eV_an_atom": 0.059, "entropy_at_298_K_in_J/K_a_mole_of_formula_units": 114.5}}, "moments_in_μB": {"rev-vdW-DF2": {"largest_on_an_atom": 0.65, "net_a_formula_unit": 0.81}, "r²SCAN+rVV10": {"largest_on_an_atom": 0.86, "net_a_formula_unit": 1.0}, "optB88-vdW": {"largest_on_an_atom": 0.66, "net_a_formula_unit": 0.82}, "RPBE": {"largest_on_an_atom": 0.83, "net_a_formula_unit": 1.0}}, "doubts": ["Only collinear magnetic orders that fit this cell were searched. Without a U these functionals describe such a salt's open d shells poorly."], "run_times": ["rev-vdW-DF2 relaxation of a crystal, 2 runs (20 atoms): 12 to 104 s each on 16 vCPUs (AMD EPYC, Intel Xeon).", "rev-vdW-DF2 single point, with a search for lower electronic states, 2 runs (20 atoms): 49 to 131 s each on 16 vCPUs (AMD EPYC, Intel Xeon).", "r²SCAN+rVV10 single point, with a search for lower electronic states (20 atoms): 63 s on 16 vCPUs (AMD EPYC).", "optB88-vdW single point, with a search for lower electronic states (20 atoms): 49 s on 16 vCPUs (AMD EPYC).", "RPBE single point, with a search for lower electronic states (20 atoms): 41 s on 16 vCPUs (AMD EPYC).", "rev-vdW-DF2 forces for phonopy's finite displacements, in the DFT code (80 atoms): 530 s on 16 vCPUs (AMD EPYC)."]}